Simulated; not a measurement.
{"series": "Adsorption of the hydrogen halides on TiN(111), with a full layer of O in the places of the next N, and H on one O in three, beyond DFT", "what_changes": "the halogen", "about": "These values are gathered from the members' own records, and the series may have further members that aren't given here. A pair of members is compared in the methods that have both. The methods disagree on it if two put it in opposite orders, each by more than any stated margin, and it's otherwise too close to tell if one is within that margin. Signs are counted likewise. A percentage is null where the mean size is within the margin. Agreement between methods doesn't show that they're right.", "quantities": [{"quantity": "adsorption energy, in eV", "methods_and_checks": ["Plane-wave PAW DFT, with one adsorbate in a periodic slab's cell. A learned potential proposed the poses, r²SCAN+rVV10 relaxed the best, and the other functionals took its lowest structure, which they relaxed again on metals and left as it was elsewhere, so another form may be lower in them. Each value is for the lowest structure found in which the adsorbate stays whole, counted from the clean slab and the free adsorbate, and is negative for binding. A member that reacted in every start, or in effect in its lowest structure, is missing. Reactions weren't searched for and no barrier was calculated, so a member with no remark on a lower product may be only metastable too. Members can also differ in their cell, as each one's coverage shows, and unlike surfaces in their slab's thickness and in how fully they're ended. The methods beyond DFT are single points on r²SCAN+rVV10's structures. The RPA takes the whole slab and PBEsol's orbitals, and rSE adds renormalised single excitations. A CCSD(T)-corrected value is RPA+rSE's on the slab, or failing that r²SCAN+rVV10's, plus CCSD(T)'s difference from it on a capped cluster."], "members": [{"member": "HF", "note": "1.1 per nm²; hydrogen-bonded; in r²SCAN+rVV10 its class is unchecked against measurements; in RPA its class is unchecked against measurements", "RPA": -0.5, "r²SCAN+rVV10": -0.68, "rev-vdW-DF2": -0.62, "vdW-DF2": -0.56}, {"member": "HCl", "note": "1.1 per nm²; hydrogen-bonded; in r²SCAN+rVV10 its class is unchecked against measurements; in RPA its class is unchecked against measurements", "RPA": -0.34, "r²SCAN+rVV10": -0.58, "rev-vdW-DF2": -0.53, "vdW-DF2": -0.44}], "agreement": {"margin": 0.05, "all methods": {"on_each_member's_sign": {"agree": 2, "disagree": 0}, "on_each_pair's_order": {"agree": 1, "disagree": 0}}, "r²SCAN+rVV10 against RPA": {"on_each_member's_sign": {"agree": 2, "disagree": 0}, "on_each_pair's_order": {"agree": 1, "disagree": 0}, "mean_difference": -0.21, "mean_absolute_difference_as_percent_of_the_mean_size": 50.0, "mean_absolute_difference_in_changes_between_members_as_percent_of_their_mean_size": 37.5}, "rev-vdW-DF2 against RPA": {"on_each_member's_sign": {"agree": 2, "disagree": 0}, "on_each_pair's_order": {"agree": 1, "disagree": 0}, "mean_difference": -0.155, "mean_absolute_difference_as_percent_of_the_mean_size": 36.9, "mean_absolute_difference_in_changes_between_members_as_percent_of_their_mean_size": 43.8}, "vdW-DF2 against RPA": {"on_each_member's_sign": {"agree": 2, "disagree": 0}, "on_each_pair's_order": {"agree": 1, "disagree": 0}, "mean_difference": -0.08, "mean_absolute_difference_as_percent_of_the_mean_size": 19.0, "mean_absolute_difference_in_changes_between_members_as_percent_of_their_mean_size": 25.0}}}]}